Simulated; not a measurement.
{"formula": "Ti3WB4", "space_group": "Pm", "property": "Bader charges", "method": {"name": "r²SCAN, with Bader's analysis of the density", "program": "our DFT code", "known_error": "In our tests on over 100 crystals, our DFT code's and VASP's mean charges of an element differed by 0.01 e in the median, and by about 0.3 e at most, in perchlorates, where our DFT code's match a calculation with all the electrons."}, "notes": ["Sites are numbered by element in the order of the structure's list, and are given only where an element's atoms differ by 0.05 e or more.", "A Bader charge is not an oxidation state: in a salt it's usually smaller, and in an alloy it also counts how the atoms share the space.", "Our own script averages the atoms' charges, and gives any maximum of the density on a bond between two like atoms of a non-metal or metalloid to those atoms.", "Electrons between the atoms, as in an electride, count as an atom's unless the density has a maximum there.", "The values leave out spin–orbit coupling."], "values": {"mean_charges_e": {"Ti": 1.4, "W": 0.45, "B": -1.16}, "charges_of_unlike_sites_e": {"Ti1": 1.43, "Ti2": 1.4, "Ti3": 1.36, "B1": -1.14, "B2": -1.15, "B3": -1.1, "B4": -1.26}, "mean_basin_volumes_Å3": {"Ti": 9.1, "W": 15.2, "B": 10.1}}, "structure": {"cell": {"a": 4.536, "b": 3.045, "c": 6.019, "beta": 90.39}, "sites": [["Ti", "1a", 0, 0, 0], ["Ti", "1a", 0.26, 0, 0.4964], ["Ti", "1b", 0.5042, 0.5, 0.849], ["W", "1b", 0.7563, 0.5, 0.3516], ["B", "1a", 0.479, 0, 0.1434], ["B", "1a", 0.7754, 0, 0.6415], ["B", "1b", 0.2756, 0.5, 0.204], ["B", "1b", 0.9809, 0.5, 0.7019]], "relaxed_in": "r²SCAN", "starting_structure": "a guess, made by putting other elements into another crystal's structure, and relaxing or resizing it with learned potentials"}, "ground_state": {"method": "r²SCAN", "program": "our DFT code", "energy_above_hull_meV_per_atom": 0, "magnetic_order": "none"}, "run_times": {"this_property": ["Our DFT code, r²SCAN single point with Bader charges (8 atoms, 1,008 k-points): 15 s on 16 vCPUs (AMD EPYC)."]}}